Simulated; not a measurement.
{"series": "On α-AlF₃(01-12) at its sixfold site, one Al atom takes one PEt₃ after another", "what_changes": "their number", "about": "These values are gathered from the members' own records, and the series may have further members that aren't given here. A pair of members is compared in the methods that have both. The methods disagree on it if two put it in opposite orders, each by more than any stated margin, and it's otherwise too close to tell if one is within that margin. Signs are counted likewise. A percentage is null where the mean size is within the margin. Agreement between methods doesn't show that they're right.", "quantities": [{"quantity": "the energy of the whole removal from this site, in eV", "methods_and_checks": ["A model of a step in thermal atomic layer etching. Materials and reagents are varied systematically, so this pair needn't be a known or workable etch. Each value is the energy of its equation's right side less the left, so a large positive one is a very unfavourable step. What isn't in square brackets is a gas. Each gas is the one written molecule, though some would condense or form dimers, as those of Al and Ga do strongly. Plane-wave PAW DFT, with no zero-point terms. Learned potentials proposed the structures, r²SCAN+rVV10 converged them, and any other method is a single point on those. RPBE has no dispersion term, so can put a state that dispersion binds, as it does a large adsorbed molecule, far too high. This sort of step hasn't been checked against measurements on surfaces. With two or more ligands on the atom, one search alone can miss a far lower form. "], "members": [{"member": "1", "note": "[surface] + PEt₃ → [vacancy] + AlF₃(PEt₃). In r²SCAN+rVV10 the vacancy can heal by 0.8 eV.", "r²SCAN+rVV10": 3.97, "HSE06-D3(BJ)": 3.52, "rev-vdW-DF2": 3.21, "RPBE": 1.96, "ωB97M-V": 3.88}, {"member": "2", "note": "[surface] + 2 PEt₃ → [vacancy] + AlF₃(PEt₃)₂. In r²SCAN+rVV10 the vacancy can heal by 0.8 eV.", "r²SCAN+rVV10": 3.29, "HSE06-D3(BJ)": 2.88, "rev-vdW-DF2": 2.63, "RPBE": 1.77, "ωB97M-V": 3.25}], "agreement": {"margin": 0.03, "all methods but RPBE": {"on_each_member's_sign": {"agree": 2, "disagree": 0}, "on_each_pair's_order": {"agree": 1, "disagree": 0}}, "all methods": {"on_each_member's_sign": {"agree": 2, "disagree": 0}, "on_each_pair's_order": {"agree": 1, "disagree": 0}}, "HSE06-D3(BJ) against r²SCAN+rVV10": {"on_each_member's_sign": {"agree": 2, "disagree": 0}, "on_each_pair's_order": {"agree": 1, "disagree": 0}, "mean_difference": -0.43, "mean_absolute_difference_as_percent_of_the_mean_size": 11.8, "mean_absolute_difference_in_changes_between_members_as_percent_of_their_mean_size": 5.9}, "rev-vdW-DF2 against r²SCAN+rVV10": {"on_each_member's_sign": {"agree": 2, "disagree": 0}, "on_each_pair's_order": {"agree": 1, "disagree": 0}, "mean_difference": -0.71, "mean_absolute_difference_as_percent_of_the_mean_size": 19.6, "mean_absolute_difference_in_changes_between_members_as_percent_of_their_mean_size": 14.7}, "ωB97M-V against r²SCAN+rVV10": {"on_each_member's_sign": {"agree": 2, "disagree": 0}, "on_each_pair's_order": {"agree": 1, "disagree": 0}, "mean_difference": -0.065, "mean_absolute_difference_as_percent_of_the_mean_size": 1.8, "mean_absolute_difference_in_changes_between_members_as_percent_of_their_mean_size": 7.4}, "RPBE against r²SCAN+rVV10": {"on_each_member's_sign": {"agree": 2, "disagree": 0}, "on_each_pair's_order": {"agree": 1, "disagree": 0}, "mean_difference": -1.77, "mean_absolute_difference_as_percent_of_the_mean_size": 48.6, "mean_absolute_difference_in_changes_between_members_as_percent_of_their_mean_size": 72.1}}}, {"quantity": "the energy of the whole removal from the bulk crystal, in eV", "methods_and_checks": ["A model of a step in thermal atomic layer etching. Materials and reagents are varied systematically, so this pair needn't be a known or workable etch. Each value is the energy of its equation's right side less the left, so a large positive one is a very unfavourable step. What isn't in square brackets is a gas. Each gas is the one written molecule, though some would condense or form dimers, as those of Al and Ga do strongly. Plane-wave PAW DFT, with no zero-point terms. Learned potentials proposed the structures, r²SCAN+rVV10 converged them, and any other method is a single point on those. RPBE has no dispersion term, so can put a state that dispersion binds, as it does a large adsorbed molecule, far too high. This sort of step hasn't been checked against measurements on surfaces. With two or more ligands on the atom, one search alone can miss a far lower form. "], "members": [{"member": "1", "note": "[Al's share of the crystal] + PEt₃ → AlF₃(PEt₃).", "r²SCAN+rVV10": 1.64, "HSE06-D3(BJ)": 1.36, "rev-vdW-DF2": 1.23, "RPBE": 0.46, "ωB97M-V": 1.61}, {"member": "2", "note": "[Al's share of the crystal] + 2 PEt₃ → AlF₃(PEt₃)₂.", "r²SCAN+rVV10": 0.96, "HSE06-D3(BJ)": 0.71, "rev-vdW-DF2": 0.65, "RPBE": 0.27, "ωB97M-V": 0.98}], "agreement": {"margin": 0.03, "all methods but RPBE": {"on_each_member's_sign": {"agree": 2, "disagree": 0}, "on_each_pair's_order": {"agree": 1, "disagree": 0}}, "all methods": {"on_each_member's_sign": {"agree": 2, "disagree": 0}, "on_each_pair's_order": {"agree": 1, "disagree": 0}}, "HSE06-D3(BJ) against r²SCAN+rVV10": {"on_each_member's_sign": {"agree": 2, "disagree": 0}, "on_each_pair's_order": {"agree": 1, "disagree": 0}, "mean_difference": -0.265, "mean_absolute_difference_as_percent_of_the_mean_size": 20.4, "mean_absolute_difference_in_changes_between_members_as_percent_of_their_mean_size": 4.4}, "rev-vdW-DF2 against r²SCAN+rVV10": {"on_each_member's_sign": {"agree": 2, "disagree": 0}, "on_each_pair's_order": {"agree": 1, "disagree": 0}, "mean_difference": -0.36, "mean_absolute_difference_as_percent_of_the_mean_size": 27.7, "mean_absolute_difference_in_changes_between_members_as_percent_of_their_mean_size": 14.7}, "ωB97M-V against r²SCAN+rVV10": {"on_each_member's_sign": {"agree": 2, "disagree": 0}, "on_each_pair's_order": {"agree": 1, "disagree": 0}, "mean_difference": -0.005, "mean_absolute_difference_as_percent_of_the_mean_size": 1.9, "mean_absolute_difference_in_changes_between_members_as_percent_of_their_mean_size": 7.4}, "RPBE against r²SCAN+rVV10": {"on_each_member's_sign": {"agree": 2, "disagree": 0}, "on_each_pair's_order": {"agree": 1, "disagree": 0}, "mean_difference": -0.935, "mean_absolute_difference_as_percent_of_the_mean_size": 71.9, "mean_absolute_difference_in_changes_between_members_as_percent_of_their_mean_size": 72.1}}}]}